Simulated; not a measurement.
{"material": "Pnma PtSi(100) on F-43m ZnTe(110)", "family": "metals on semiconductors and insulators", "design": {"substrate": "ZnTe", "film": "PtSi", "fit": 1}, "method": "One abrupt interface between two stoichiometric slabs in vacuum, at 0 K, with the film strained to the substrate. Indices are on the axes of each space group's standard setting. Each crystal was relaxed beforehand in r²SCAN+rVV10 in VASP. The learned potential PET-MAD ranked its faces and endings, and with D3 chose the arrangement, and but for magnetic metals and some other magnets set the film's thinning and inner displacements and each slab's far face, which DFT holds as they are. r²SCAN+rVV10 in our DFT code (PAW, 480 eV, dipole correction) relaxed up to 6 Å on each side of the interface, and the same atoms of each slab alone, for up to three pairs of endings. The values are those of the pair with the highest work of separation less the cost of its two cuts, which is the potential's less what the bare slabs gain in DFT. Band edges are those of the unstrained bulk crystals in HSE06, plus any spin–orbit shift from r²SCAN in VASP, lined up by the atoms' potentials in each slab's middle, and followed to the interface along any field there.", "check_against_measurements": {"summary": "The barriers were compared with published measurements on 249 pairs, whatever face was measured and with a pair's two barriers related by its measured gap, and were 0.45 eV off for electrons and 0.53 for holes (root mean square), with the largest misses on wide gaps. Their differences between two substrates under one metal beat predicting none, though for electrons only narrowly without the gaps of over 5 eV, but those between two metals on one substrate didn't: they were 0.44 eV off against 0.38, though 70% of those measured at 0.2 eV or more had the right sign. The works were compared with those of 62 pairs, mostly from liquid drops on ceramics or glass and then raised by 28% (the median by which the solid metals' calculated surface energies exceed their liquids' measured surface tensions), and were 0.76 J/m² too high on average, most of all on nitrides, SiC and diamond, and their differences were worse than predicting none (1.04 against 0.54 J/m²). The dipole is unchecked. Where two metals' barriers were calculated to differ by 0.65 eV or more, the measured difference was typically a third of that, so a ranking of metals is the calculation's, and may not hold in real contacts. The 25 electron barriers that were calculated at 0.6 eV or less, with 1.5 eV or more for holes, were 0.5 eV too low on average. About a fifth of the library was added after this comparison: most of its magnets, ordered alloys and semimetals, every crystal of over 24 atoms, and those with Pr, Nd or a noble gas. Eleven electron barriers with those metals, seven of them Cr's, were then 0.77 eV off, or 0.43 without Cr on BN, which was 2.2 eV too low. Three more were stopped unfinished.", "properties": {"electron barrier": {"bar": "missed, with an error in a change of substrate of 0.63 eV, against a bar of 0.40 and 1.31 for predicting no change", "least_change_taken_as_resolved": "0.65 eV"}, "hole barrier": {"bar": "missed, with an error in a change of substrate of 0.80 eV, against a bar of 0.40 and 1.71 for predicting no change", "least_change_taken_as_resolved": "0.8 eV"}}, "failed": {"a barrier's change between two metals on one substrate": "an error of 0.44 eV, against a bar of 0.40 and 0.38 for predicting no change", "work of separation": "an error in a change of 1.04 J/m², against a bar of 0.45 and 0.54 for predicting no change"}}, "known_limit": "Against measurements of liquid metals on crystals with a gap, this method's works of separation did worse than predicting no change. They are those of ideal, clean faces, and can be many times the measured ones, above all on diamond, SiC and nitrides. Our DFT code often warns that a k-mesh, which is shifted off Γ, lacks the crystal's symmetry. For 107 bulk crystals with that warning, the HSE06 gaps were within 0.1 eV of VASP's. Its effect on the slabs is untested.", "warnings": ["Nothing tests how far the two crystals would react in time, or whether this interface could be grown. Other faces, endings or oxygen contents can give very different values."], "caution": "Some of these results are doubtful; see the notes after them.", "substrate": {"formula": "ZnTe", "space_group": "F-43m", "lattice_lengths_A": [6.085, 6.085, 6.085], "face": "(110)", "cells_in_the_ending": 1, "outer_planes_before_relaxing": "ZnTe, ZnTe at 2.2 Å", "on_the_relaxed_bare_face": "each element's outermost atom lies at a depth of 0.0 Å for Te and 0.7 Å for Zn", "hse06_gap_eV": 2.03, "r2scan_rvv10_gap_without_spin_orbit_coupling_eV": 1.83, "spin_orbit_coupling_included": true, "bare_ionisation_energy_eV": 5.37, "bare_electron_affinity_eV": 3.33}, "film": {"formula": "PtSi", "space_group": "Pnma", "lattice_lengths_A": [5.611, 3.606, 5.932], "face": "(100)", "cells_in_the_ending": 1, "outer_planes_before_relaxing": "Si, Pt₂ at 1.0 Å, Si at 2.0 Å, Si at 2.8 Å", "on_the_relaxed_bare_face": "each element's outermost atom lies at a depth of 0.0 Å for Si and 0.8 Å for Pt", "note": "The lattice lengths are the unstrained crystal's, and the bare levels the strained film's.", "bare_work_function_eV": 5.13}, "fit": "6 cells of PtSi(100) on 5 of ZnTe(110), with [001] along [001], in 130.9 Å² and 210 atoms; the film is strained by +2.6% and −0.6% in the plane and −0.9% along its normal", "values": {"electron_barrier_eV": 1.34, "hole_barrier_eV": 0.7, "work_of_separation_J_per_m2": 1.17, "shortest_distance_across_A": 2.51, "interface_dipole_eV": 0.46}, "standard_errors": {}, "definitions": {"electron_barrier_eV": "The substrate's conduction edge less the Fermi level.", "hole_barrier_eV": "The Fermi level less the substrate's valence edge.", "work_of_separation_J_per_m2": "The energy to part the interface into two relaxed slabs, with the film still strained.", "shortest_distance_across_A": "The shortest distance between an atom of the substrate and one of the film.", "interface_dipole_eV": "How far joining raises the film's levels against the substrate's, from where a common vacuum level puts them."}, "search": ["the learned potential PET-MAD, with D3's dispersion, relaxed 32 placings, and has a work of separation of 1.19 J/m² for this one", "ZnTe ends, before relaxing and in one cell of its face, in ZnTe, ZnTe at 2.2 Å", "PtSi ends, before relaxing and in one cell of its face, in Si, Pt₂ at 1.0 Å, Si at 2.0 Å, Si at 2.8 Å"], "other_endings": [], "bonding": "shortest distance across 2.51 Å (Si–Te, the film's atom first); contacts within 1.17 times their covalent radii and 0.7 Å of both atoms' shortest: Si–Te 4.6 per nm² at 2.51–2.66 Å, Pt–Zn 8.4 per nm² at 2.53–2.86 Å, Pt–Te 1.5 per nm² at 3.14–3.16 Å", "structure": {"cell_A": [[0.0, 6.085, 0.0], [-21.515, 0.0, 0.0], [0.0, 0.0, 46.08]], "symbols": "Zn Te Zn Te Zn Te Zn Te Zn Te Zn Te Zn Te Zn Te Zn Te Zn Te Zn Te Zn Te Zn Te Zn Te Zn Te Zn Te Zn Te Zn Te Zn Te Zn Te Zn Te Zn Te Zn Te Zn Te Zn Te Zn Te Zn Te Zn Te Zn Te Zn Te Zn Te Zn Te Zn Te Zn Te Zn Te Zn Te Zn Te Zn Te Zn Te Zn Te Zn Te Zn Te Zn Te Zn Te Zn Te Si Pt Pt Si Si Pt Pt Si Si Pt Pt Si Si Pt Pt Si Si Pt Pt Si Si Pt Pt Si Si Pt Pt Si Si Pt Pt Si Si Pt Pt Si Si Pt Pt Si Si Pt Pt Si Si Pt Pt Si Si Pt Pt Si Si Pt Pt Si Si Pt Pt Si Si Pt Pt Si Si Pt Pt Si Si Pt Pt Si Si Pt Pt Si Si Pt Pt Si Si Pt Pt Si Si Pt Pt Si Si Pt Pt Si Si Pt Pt Si Si Pt Pt Si Si Pt Pt Si Si Pt Pt Si Si Pt Pt Si Si Pt Pt Si Si Pt Pt Si", "substrate_atoms": 90, "positions_from_the_learned_potential_A": [[-17.22, 5.62, 7.78], [-15.06, 4.4, 7.05], [-15.06, 3.06, 9.31], [-17.21, 1.53, 9.41], [-17.21, 6.07, 11.56], [-15.06, 4.55, 11.52], [-15.06, 3.04, 13.68], [-17.21, 1.52, 13.68], [-17.21, 0.0, 15.83], [-15.06, 4.56, 15.83], [-15.06, 3.04, 17.99], [-17.21, 1.52, 17.99], [-17.2, 0.07, 20.19], [-15.04, 4.66, 20.05], [-15.03, 3.09, 22.09], [-17.13, 1.59, 22.38], [-16.95, 0.48, 24.92], [-14.95, 4.86, 24.1], [-12.91, 5.62, 7.78], [-10.76, 4.4, 7.05], [-10.76, 3.06, 9.31], [-12.91, 1.53, 9.41], [-12.91, 6.07, 11.56], [-10.76, 4.55, 11.52], [-10.76, 3.04, 13.68], [-12.91, 1.52, 13.68], [-12.91, 0.0, 15.83], [-10.76, 4.56, 15.83], [-10.76, 3.04, 17.99], [-12.91, 1.52, 17.99], [-12.91, 0.11, 20.2], [-10.77, 4.66, 20.05], [-10.77, 3.09, 22.09], [-12.9, 1.63, 22.4], [-12.91, 0.49, 24.95], [-10.87, 4.86, 24.11], [-8.61, 5.62, 7.78], [-6.46, 4.4, 7.05], [-6.46, 3.06, 9.31], [-8.61, 1.53, 9.41], [-8.61, 6.07, 11.56], [-6.45, 4.55, 11.52], [-6.45, 3.04, 13.68], [-8.61, 1.52, 13.68], [-8.61, 0.0, 15.83], [-6.45, 4.56, 15.83], [-6.45, 3.04, 17.99], [-8.61, 1.52, 17.99], [-8.61, 0.07, 20.19], [-6.48, 4.6, 20.08], [-6.45, 2.96, 22.1], [-8.67, 1.59, 22.38], [-8.87, 0.49, 24.92], [-6.78, 4.75, 24.01], [-4.31, 5.62, 7.78], [-2.15, 4.4, 7.05], [-2.15, 3.06, 9.31], [-4.31, 1.53, 9.41], [-4.3, 6.07, 11.56], [-2.15, 4.55, 11.52], [-2.15, 3.04, 13.68], [-4.3, 1.52, 13.68], [-4.3, 0.0, 15.83], [-2.15, 4.56, 15.83], [-2.15, 3.04, 17.99], [-4.3, 1.52, 17.99], [-4.3, 6.06, 20.16], [-2.15, 4.51, 20.15], [-2.14, 2.77, 22.17], [-4.37, 1.4, 22.42], [-4.96, 0.5, 24.96], [-2.11, 4.48, 24.09], [-0.01, 5.62, 7.78], [-19.37, 4.4, 7.05], [-19.37, 3.06, 9.31], [-0.0, 1.53, 9.41], [-21.51, 6.07, 11.56], [-19.36, 4.55, 11.52], [-19.36, 3.04, 13.68], [0.0, 1.52, 13.68], [0.0, 0.0, 15.83], [-19.36, 4.56, 15.83], [-19.36, 3.04, 17.99], [0.0, 1.52, 17.99], [-0.0, 6.06, 20.16], [-19.34, 4.6, 20.07], [-19.35, 2.96, 22.09], [-21.43, 1.4, 22.42], [-20.83, 0.5, 24.97], [-19.05, 4.74, 24.0], [-9.33, 4.51, 39.03], [-11.13, 5.84, 38.2], [-9.33, 2.27, 38.1], [-11.13, 3.55, 37.25], [-9.33, 0.47, 36.48], [-11.13, 5.16, 35.39], [-9.33, 2.79, 35.3], [-11.13, 1.41, 34.43], [-9.33, 4.5, 33.6], [-11.12, 5.86, 32.62], [-9.33, 2.16, 32.57], [-11.12, 3.52, 31.59], [-9.34, 0.51, 30.78], [-11.13, 5.21, 29.87], [-9.35, 2.84, 29.74], [-11.12, 1.44, 28.76], [-9.31, 4.46, 27.92], [-11.11, 5.84, 27.07], [-9.15, 2.15, 26.9], [-11.03, 3.4, 26.16], [-12.92, 4.51, 39.03], [-14.71, 5.84, 38.2], [-12.92, 2.27, 38.1], [-14.71, 3.55, 37.25], [-12.92, 0.47, 36.48], [-14.71, 5.16, 35.39], [-12.92, 2.79, 35.3], [-14.71, 1.41, 34.43], [-12.91, 4.5, 33.6], [-14.71, 5.86, 32.62], [-12.91, 2.16, 32.57], [-14.71, 3.52, 31.59], [-12.92, 0.5, 30.78], [-14.72, 5.21, 29.87], [-12.92, 2.83, 29.74], [-14.72, 1.45, 28.76], [-12.9, 4.46, 27.91], [-14.68, 5.84, 27.07], [-12.91, 2.15, 26.91], [-14.78, 3.41, 26.16], [-16.51, 4.51, 39.03], [-18.3, 5.84, 38.2], [-16.51, 2.27, 38.1], [-18.3, 3.55, 37.25], [-16.5, 0.47, 36.48], [-18.3, 5.16, 35.39], [-16.51, 2.79, 35.3], [-18.3, 1.41, 34.43], [-16.5, 4.5, 33.6], [-18.29, 5.86, 32.62], [-16.5, 2.16, 32.57], [-18.29, 3.52, 31.59], [-16.5, 0.51, 30.78], [-18.31, 5.22, 29.88], [-16.5, 2.84, 29.75], [-18.32, 1.46, 28.78], [-16.49, 4.46, 27.92], [-18.26, 5.82, 27.11], [-16.66, 2.15, 26.89], [-18.48, 3.5, 26.13], [-20.09, 4.51, 39.03], [-0.37, 5.84, 38.2], [-20.09, 2.27, 38.1], [-0.37, 3.55, 37.25], [-20.09, 0.47, 36.48], [-0.37, 5.16, 35.39], [-20.09, 2.79, 35.3], [-0.37, 1.41, 34.43], [-20.08, 4.5, 33.6], [-0.36, 5.86, 32.62], [-20.09, 2.16, 32.57], [-0.36, 3.52, 31.59], [-20.08, 0.52, 30.8], [-0.37, 5.24, 29.91], [-20.08, 2.84, 29.76], [-0.39, 1.48, 28.83], [-20.08, 4.47, 27.95], [-0.35, 5.82, 27.16], [-20.32, 2.2, 26.88], [-0.57, 3.64, 26.1], [-2.16, 4.51, 39.03], [-3.96, 5.84, 38.2], [-2.16, 2.27, 38.1], [-3.95, 3.55, 37.25], [-2.16, 0.47, 36.48], [-3.95, 5.16, 35.39], [-2.16, 2.79, 35.3], [-3.95, 1.41, 34.43], [-2.16, 4.5, 33.6], [-3.95, 5.86, 32.62], [-2.16, 2.16, 32.57], [-3.95, 3.52, 31.59], [-2.16, 0.51, 30.82], [-3.97, 5.24, 29.9], [-2.16, 2.87, 29.89], [-3.93, 1.48, 28.86], [-2.15, 4.5, 28.05], [-3.94, 5.83, 27.16], [-2.18, 2.18, 27.14], [-3.71, 3.7, 26.06], [-5.75, 4.51, 39.03], [-7.54, 5.84, 38.2], [-5.75, 2.27, 38.1], [-7.54, 3.55, 37.25], [-5.74, 0.47, 36.48], [-7.54, 5.16, 35.39], [-5.75, 2.79, 35.3], [-7.54, 1.41, 34.43], [-5.74, 4.5, 33.6], [-7.53, 5.86, 32.62], [-5.74, 2.16, 32.57], [-7.53, 3.52, 31.59], [-5.77, 0.51, 30.8], [-7.55, 5.21, 29.88], [-5.77, 2.84, 29.75], [-7.53, 1.45, 28.78], [-5.72, 4.47, 27.96], [-7.53, 5.82, 27.11], [-5.43, 2.22, 26.86], [-7.31, 3.47, 26.13]], "relaxed_positions_A": [[-17.22, 5.62, 7.78], [-15.06, 4.4, 7.05], [-15.06, 3.06, 9.31], [-17.21, 1.53, 9.41], [-17.21, 6.07, 11.56], [-15.06, 4.55, 11.52], [-15.06, 3.04, 13.68], [-17.21, 1.52, 13.68], [-17.21, 0.0, 15.83], [-15.06, 4.56, 15.83], [-15.06, 3.04, 17.99], [-17.21, 1.52, 17.99], [-17.22, 0.06, 20.21], [-15.04, 4.67, 20.04], [-15.05, 3.1, 22.08], [-17.15, 1.6, 22.38], [-16.96, 0.52, 24.96], [-14.93, 4.91, 24.1], [-12.91, 5.62, 7.78], [-10.76, 4.4, 7.05], [-10.76, 3.06, 9.31], [-12.91, 1.53, 9.41], [-12.91, 6.07, 11.56], [-10.76, 4.55, 11.52], [-10.76, 3.04, 13.68], [-12.91, 1.52, 13.68], [-12.91, 0.0, 15.83], [-10.76, 4.56, 15.83], [-10.76, 3.04, 17.99], [-12.91, 1.52, 17.99], [-12.91, 0.12, 20.22], [-10.77, 4.67, 20.04], [-10.76, 3.1, 22.08], [-12.91, 1.65, 22.4], [-12.91, 0.52, 24.98], [-10.89, 4.92, 24.11], [-8.61, 5.62, 7.78], [-6.46, 4.4, 7.05], [-6.46, 3.06, 9.31], [-8.61, 1.53, 9.41], [-8.61, 6.07, 11.56], [-6.45, 4.55, 11.52], [-6.45, 3.04, 13.68], [-8.61, 1.52, 13.68], [-8.61, 0.0, 15.83], [-6.45, 4.56, 15.83], [-6.45, 3.04, 17.99], [-8.61, 1.52, 17.99], [-8.6, 0.07, 20.21], [-6.48, 4.58, 20.07], [-6.4, 2.93, 22.1], [-8.67, 1.6, 22.38], [-8.85, 0.52, 24.96], [-6.83, 4.75, 23.96], [-4.31, 5.62, 7.78], [-2.15, 4.4, 7.05], [-2.15, 3.06, 9.31], [-4.31, 1.53, 9.41], [-4.3, 6.07, 11.56], [-2.15, 4.55, 11.52], [-2.15, 3.04, 13.68], [-4.3, 1.52, 13.68], [-4.3, 0.0, 15.83], [-2.15, 4.56, 15.83], [-2.15, 3.04, 17.99], [-4.3, 1.52, 17.99], [-4.29, 6.04, 20.16], [-2.15, 4.47, 20.16], [-2.15, 2.73, 22.2], [-4.36, 1.33, 22.45], [-5.06, 0.47, 25.03], [-2.14, 4.48, 24.09], [-0.01, 5.62, 7.78], [-19.37, 4.4, 7.05], [-19.37, 3.06, 9.31], [-0.0, 1.53, 9.41], [-21.51, 6.07, 11.56], [-19.36, 4.55, 11.52], [-19.36, 3.04, 13.68], [0.0, 1.52, 13.68], [0.0, 0.0, 15.83], [-19.36, 4.56, 15.83], [-19.36, 3.04, 17.99], [0.0, 1.52, 17.99], [-0.01, 6.04, 20.16], [-19.34, 4.58, 20.07], [-19.41, 2.93, 22.1], [-21.45, 1.33, 22.45], [-20.75, 0.47, 25.03], [-18.99, 4.74, 23.97], [-9.33, 4.54, 39.04], [-11.13, 5.87, 38.21], [-9.33, 2.3, 38.1], [-11.12, 3.58, 37.25], [-9.33, 0.5, 36.48], [-11.12, 5.19, 35.39], [-9.33, 2.82, 35.3], [-11.12, 1.43, 34.43], [-9.33, 4.53, 33.61], [-11.12, 5.89, 32.63], [-9.33, 2.19, 32.57], [-11.12, 3.55, 31.59], [-9.34, 0.53, 30.79], [-11.12, 5.23, 29.9], [-9.3, 2.87, 29.76], [-11.09, 1.49, 28.78], [-9.33, 4.5, 27.93], [-11.14, 5.86, 27.1], [-9.21, 2.19, 26.91], [-11.05, 3.44, 26.14], [-12.92, 4.54, 39.04], [-14.71, 5.87, 38.21], [-12.92, 2.3, 38.1], [-14.71, 3.58, 37.25], [-12.91, 0.5, 36.48], [-14.71, 5.19, 35.39], [-12.92, 2.82, 35.3], [-14.71, 1.43, 34.43], [-12.91, 4.53, 33.61], [-14.7, 5.89, 32.63], [-12.91, 2.19, 32.57], [-14.7, 3.55, 31.59], [-12.92, 0.52, 30.79], [-14.73, 5.24, 29.9], [-12.92, 2.86, 29.76], [-14.74, 1.5, 28.78], [-12.9, 4.5, 27.96], [-14.65, 5.86, 27.1], [-12.9, 2.18, 26.93], [-14.75, 3.44, 26.14], [-16.5, 4.54, 39.04], [-18.3, 5.87, 38.21], [-16.5, 2.3, 38.1], [-18.3, 3.58, 37.25], [-16.5, 0.5, 36.48], [-18.3, 5.19, 35.39], [-16.5, 2.82, 35.3], [-18.3, 1.43, 34.43], [-16.5, 4.53, 33.61], [-18.29, 5.89, 32.63], [-16.5, 2.19, 32.57], [-18.29, 3.55, 31.59], [-16.51, 0.54, 30.79], [-18.31, 5.26, 29.92], [-16.54, 2.88, 29.76], [-18.36, 1.51, 28.75], [-16.47, 4.5, 27.93], [-18.24, 5.83, 27.14], [-16.59, 2.19, 26.91], [-18.45, 3.51, 26.11], [-20.09, 4.54, 39.04], [-0.37, 5.87, 38.21], [-20.09, 2.3, 38.1], [-0.37, 3.58, 37.25], [-20.09, 0.5, 36.48], [-0.37, 5.19, 35.39], [-20.09, 2.82, 35.3], [-0.37, 1.43, 34.43], [-20.08, 4.53, 33.61], [-0.36, 5.89, 32.63], [-20.08, 2.19, 32.57], [-0.36, 3.55, 31.59], [-20.08, 0.55, 30.79], [-0.37, 5.28, 29.93], [-20.11, 2.89, 29.78], [-0.4, 1.51, 28.8], [-20.07, 4.51, 27.96], [-0.35, 5.81, 27.18], [-20.27, 2.21, 26.91], [-0.55, 3.65, 26.05], [-2.16, 4.54, 39.04], [-3.95, 5.87, 38.21], [-2.16, 2.3, 38.1], [-3.95, 3.58, 37.25], [-2.16, 0.5, 36.48], [-3.95, 5.19, 35.39], [-2.16, 2.82, 35.3], [-3.95, 1.43, 34.43], [-2.15, 4.53, 33.61], [-3.95, 5.89, 32.63], [-2.16, 2.19, 32.57], [-3.95, 3.55, 31.59], [-2.16, 0.55, 30.81], [-3.95, 5.28, 29.93], [-2.16, 2.92, 29.9], [-3.91, 1.51, 28.81], [-2.15, 4.5, 28.03], [-3.95, 5.81, 27.17], [-2.15, 2.21, 27.11], [-3.74, 3.66, 26.04], [-5.75, 4.54, 39.04], [-7.54, 5.87, 38.21], [-5.75, 2.3, 38.1], [-7.54, 3.58, 37.25], [-5.74, 0.5, 36.48], [-7.54, 5.19, 35.39], [-5.75, 2.82, 35.3], [-7.54, 1.43, 34.43], [-5.74, 4.53, 33.61], [-7.53, 5.89, 32.63], [-5.74, 2.19, 32.57], [-7.53, 3.55, 31.59], [-5.76, 0.55, 30.79], [-7.54, 5.26, 29.92], [-5.72, 2.89, 29.77], [-7.47, 1.51, 28.76], [-5.74, 4.51, 27.96], [-7.56, 5.83, 27.14], [-5.53, 2.22, 26.9], [-7.35, 3.51, 26.11]], "largest_force_eV_per_A": 0.035}, "notes_on_the_results": {"warnings": ["The crystals have begun to react or mix, and the values include that. These atoms have lost at least half of their shortest bonds to their own crystal, and are bonded to the other: 1 Te of ZnTe (from Zn to Si)."]}, "run_times": ["structure search with the learned potential PET-MAD and D3 (210 atoms): 509 s on 16 vCPUs (AMD EPYC).", "r²SCAN+rVV10 potentials and edges of a bulk crystal in our DFT code (2 atoms): 4 s on 16 vCPUs (AMD EPYC).", "HSE06 band edges of a bulk crystal in our DFT code (2 atoms): 26 s on 16 vCPUs (Intel Xeon).", "r²SCAN+rVV10 relaxation of a slab in our DFT code, 3 runs (90 to 210 atoms): 134 to 2,046 s each on 16 vCPUs (AMD EPYC).", "r²SCAN+rVV10 single point of a slab in our DFT code (210 atoms): 440 s on 60 vCPUs (Intel Xeon).", "r²SCAN+rVV10 single point of a slab in our DFT code, 2 runs (90 to 120 atoms): 140 to 176 s each on 16 vCPUs (AMD EPYC)."]}